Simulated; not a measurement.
{"formula": "Fr2KLaBr6", "space_group": "Fm-3m", "property": "effective masses", "method": {"name": "r²SCAN+rVV10 without spin–orbit coupling or phonons, as the bare bands' conductivity masses, averaged over each edge's carriers at 300 K", "program": "The DFT code and BoltzTraP2 26.3.1", "known_error": "We have no test on bands as narrow as its electrons', whose masses depend strongly on the functional, and whose real carriers often hop as small polarons, while in our tests the holes' masses of nine semiconductors were 13% off HSE06's."}, "notes": ["The distance to the next band is the least at one k-point, among the states within 0.1 eV of the edge.", "A density-of-states mass gives the effective density of states at 300 K, and can lie under the conductivity mass where a band isn't parabolic.", "Spin–orbit coupling on its heavy atoms can change the masses markedly.", "Spin–orbit coupling splits a degenerate valence top, and in our tests on nine cubic crystals made the holes' density-of-states mass 1.8 times lighter.", "Values are capped at 50 mₑ. A heavier mass is only rough, and the interpolation's noise can make it far too light.", "The remaining notes are on the crystal's structure and ground state.", "Nearly all the compounds of Fr from which the hull is built are copies of like elements' compounds, so a missing competing phase is likelier than usual.", "The gap of a halide in r²SCAN+rVV10 is typically 25 to 35% too narrow, by our tests.", "With spin–orbit coupling a gap in r²SCAN+rVV10 is usually too narrow, so it needn't be nearer the real one than the gap without."], "values": {"electron_mass_mₑ": "over 50", "electron_density_of_states_mass_mₑ": 15, "effective_density_of_conduction_states_at_300_K_per_cm3": 1.5e+21, "conduction_bottom_at": "Γ", "distance_to_the_next_conduction_band_eV": 0.0, "hole_mass_mₑ": 2.4, "hole_density_of_states_mass_mₑ": 8.9, "effective_density_of_valence_states_at_300_K_per_cm3": 6.7e+20, "valence_top_at": "Γ", "distance_to_the_next_valence_band_eV": 0.0}, "structure": {"cell": {"a": 11.933}, "sites": [["Fr", "8c", 0.25, 0.25, 0.25], ["K", "4a", 0, 0, 0], ["La", "4b", 0.5, 0.5, 0.5], ["Br", "24e", 0.2568, 0, 0]], "relaxed_in": "r²SCAN+rVV10", "starting_structure": "a guess, made by putting other elements into another crystal's structure, with its cell estimated from like compounds, by learned potentials and a fit to DFT's volumes"}, "ground_state": {"method": "r²SCAN+rVV10", "program": "dft", "energy_above_hull_meV_per_atom": 38, "magnetic_order": "none"}, "notes_on_the_results": {"notes": ["Electrons, whose edge lies at Γ: 78 mₑ in all directions. Their density-of-states mass, with all bands and valleys, is 15.2 mₑ. At the edge's own wavevector, the next band lies 0.02 eV higher. Among the states within 0.1 eV of the edge, that vertical distance falls to zero.", "Three bands meet at the valence top, to within 5 meV."]}, "run_times": {"this_property": ["r²SCAN+rVV10 single point with band energies, 2 runs (10 atoms, 3×3×3 k-mesh): 25 s (bands at 1 k-point) and 35 s (bands at 10 k-points) on 4 vCPUs (Intel Xeon).", "r²SCAN+rVV10 single point with band energies, 5 runs (10 atoms, 3×3×3 k-mesh): from 17 s (bands at 45 k-points) to 1.9 min (bands at 320 k-points) on 16 vCPUs (Intel Xeon), summing to 4.1 min.", "BoltzTraP2, band interpolation and Boltzmann transport (10 atoms, 20 bands, 235 irreducible k-points): 10 s on 4 vCPUs (AMD EPYC).", "Together these used 71 vCPU-minutes."]}}